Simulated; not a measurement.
{"formula": "Rb4LuSbCl12", "space_group": "P4/mmm", "property": "effective masses", "method": {"name": "r²SCAN+rVV10 without spin–orbit coupling or phonons, as the bare bands' conductivity masses, averaged over each edge's carriers at 300 K", "program": "The DFT code and BoltzTraP2 26.3.1", "known_error": "In our tests against HSE06 with spin–orbit coupling, r²SCAN's mean masses were 8% off for the electrons of 12 semiconductors and 13% off for the holes of nine, which were mostly too light."}, "notes": ["A carrier's mass is the harmonic mean over directions.", "The distance to the next band is the least at one k-point, among the states within 0.1 eV of the edge.", "A density-of-states mass gives the effective density of states at 300 K, and can lie under the conductivity mass where a band isn't parabolic.", "Values are capped at 50 mₑ. A heavier mass is only rough, and the interpolation's noise can make it far too light.", "The calculated cell is nearly 4 copies of a smaller one. That folds the bands, so the next band can be the same one, brought from another wavevector.", "The remaining notes are on the crystal's structure and ground state.", "The gap of a halide in r²SCAN+rVV10 is typically 25 to 35% too narrow, by our tests."], "structure": {"cell": {"a": 7.188, "c": 9.896}, "sites": [["Rb", "4i", 0, 0.5, 0.2262], ["Lu", "1a", 0, 0, 0], ["Sb", "1d", 0.5, 0.5, 0.5], ["Cl", "2g", 0, 0, 0.2605], ["Cl", "2h", 0.5, 0.5, 0.2591], ["Cl", "4j", 0.252, 0.252, 0], ["Cl", "4k", 0.2642, 0.2642, 0.5]], "relaxed_in": "r²SCAN+rVV10", "starting_structure": "a guess, made by putting other elements into another crystal's structure, and relaxing or resizing it with learned potentials"}, "values": {"electron_mass_mₑ": 1.7, "electron_masses_by_direction_mₑ": {"in the ab plane": 1.5, "along c": 2.5}, "electron_density_of_states_mass_mₑ": 1.4, "effective_density_of_conduction_states_at_300_K_per_cm3": 4.2e+19, "distance_to_the_next_conduction_band_eV": 3.85, "hole_mass_mₑ": 1.8, "hole_masses_by_direction_mₑ": {"in the ab plane": 1.2, "along c": "over 50"}, "hole_density_of_states_mass_mₑ": 4.4, "effective_density_of_valence_states_at_300_K_per_cm3": 2.3e+20, "distance_to_the_next_valence_band_eV": 0.01}, "ground_state": {"method": "r²SCAN+rVV10", "program": "dft", "energy_above_hull_meV_per_atom": 0, "magnetic_order": "none"}, "notes_on_the_results": {"notes": ["Holes: 1.18 mₑ in the ab plane and over 1100 along c, with a harmonic mean of 1.77. Their density-of-states mass, with all bands and valleys, is 4.37 mₑ. At the edge's own wavevector, the next band lies 0.10 eV lower. Among the states within 0.1 eV of the edge, that vertical distance falls to about 0.01 eV."]}, "run_times": {"this_property": ["r²SCAN+rVV10 single point with band energies, 6 runs (18 atoms, 36 k-points): from 5 s (bands at 18 k-points) to 74 s (bands at 320 k-points) on 16 vCPUs, summing to 3.0 min.", "r²SCAN+rVV10 single point with band energies (18 atoms, 36 k-points, bands at 1 k-point): 21 s on 4 vCPUs (Intel Xeon).", "BoltzTraP2, band interpolation and Boltzmann transport (18 atoms, 7 bands, 395 irreducible k-points): 6 s on 4 vCPUs (AMD EPYC).", "Together these used 50 vCPU-minutes."]}}